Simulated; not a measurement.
{"title": "Electromigration through the bulk of Al2Lu: activation energies and diffusion coefficients", "crystal": {"formula": "Al2Lu", "structure": "C15", "space group": "Fd-3m (227)", "r²SCAN conventional cell's edges in Å, and its angles": [7.704, 7.704, 7.704, 90.0, 90.0, 90.0]}, "method": "Plane-wave PAW DFT in our DFT code, in a periodic cell of 96 sites, at the perfect crystal's lattice at 0 K, with no spin–orbit coupling or zero-point energy. The learned potential PET-MAD proposed the starting structures, and gives none of the values. Structures and vibrations are r²SCAN's, without spin, with 0.25 eV of Gaussian smearing and k-points about 0.24 Å⁻¹ apart. Energies are single points on an interpolated mesh that is three times as fine, extrapolated from 0.15 eV of smearing to none, each with a search for lower electronic and magnetic states at 0.41 Å⁻¹. PBEsol and RPBE take those structures, scaled to their own volumes of the crystal. The smooth cutoff's middle is 360 eV in r²SCAN and 360 eV in the others. Each energy is corrected to zero pressure, by r²SCAN's stress and bulk modulus. Saddles are from climbing-image elastic bands, and each carrier counts only the lowest routes that were found.", "lab_check": "This method missed its lab check. The main method differed from the measured values of 12 energies of vacancies' formation and migration by 12% on average; 5 elements' activation energies of self-diffusion by 3% on average; 5 elements' diffusion coefficients at high temperatures by a factor of 6.9 on average (all too low); 7 tracers' activation energies in compounds by 27% on average (5 too high); and 4 tracers' diffusion coefficients in compounds by a factor of 110 on average (all too low). Those are in Al, Co, Cu, Mo, MoSi2, Ni2Si, Ni3Al, NiAl, TiAl and W, and we found no firm value for Ru, Rh or Ir. Only the compounds' tracers were outside our limits. Compounds were taken as exactly stoichiometric, though a slight excess of one element can move their energies by more than these misses.", "our_tests": "In r²SCAN, in five or six crystals of high symmetry, cells of over twice the size moved 24 single defects' formation energies by 2% on average (0.13 eV at most), and 10 vacancies' barriers by 2% (0.08 eV). One of those cells' 9 searches for an interstitial missed its lowest form, by 0.2 eV. Denser k-points moved such energies by under 1% on average, and prefactors by up to threefold. A second search, on another potential, repeated 20 of 20 defects' barriers, and VASP's single points differed on 13 by under 1% on average (0.04 eV at most). A search can still miss a lower form or route. ", "about": "A current moves atoms by biasing their diffusion, and this gives that diffusion through the bulk, from the listed carriers alone. Their walks' count of parallel paths can be threefold off. A narrow line's surfaces and boundaries are usually faster. An activation energy is the slope of an Arrhenius plot at 300 °C, and includes the carrier's formation. An element's D is its drift speed under a unit force on its atoms, times kT. It counts only net transport. Cycles that swap like atoms add nothing to it, so a tracer can diffuse many times faster, with a lower activation energy. The faster element's drift first changes the composition, while a void needs whole formula units to leave, whose D is that with the composition kept. The divacancy has one vacancy of each element, and an antisite's vacancy is on the sites that the antisite has joined. Defects are dilute and in equilibrium, which a real film may be far from at 400 °C or less. All methods take their entropies from r²SCAN's classical harmonic vibrations, with any under 1.0 THz raised to that, and with an even thermal expansion to first order. Electrons' and spins' entropies are left out. A compound's formation energies are effective ones: the slope of the Arrhenius plot of a defect's number at 300 °C, at a fixed composition, which is about zero for the defect that holds an excess. An excess of either element is held in solution, though a real crystal may shed it as another phase. The temperatures stand for a working chip, an accelerated test and the hottest step in making its wiring, at zero pressure. The current's force isn't calculated here.", "carriers that rest as other defects, in r²SCAN": {"Lu interstitial": "Lu on Al's site and Al interstitial"}, "by composition": {"stoichiometric": {"in any direction": {"each carrier's activation energy at its limiting saddle, eV": {"Al vacancy": {"r²SCAN": 2.55, "PBEsol": 2.31, "RPBE": 2.16}, "Lu vacancy": {"r²SCAN": 2.83, "PBEsol": 2.89, "RPBE": 2.49}, "Al antisite with a vacancy": {"r²SCAN": 5.13, "PBEsol": 4.77, "RPBE": 4.43}, "Lu antisite with a vacancy": {"r²SCAN": 4.31, "PBEsol": 3.85, "RPBE": 3.66}, "divacancy": {"r²SCAN": 4.17, "PBEsol": 4.1, "RPBE": 3.64}, "Al interstitial": {"r²SCAN": 4.32, "PBEsol": 4.0, "RPBE": 3.87}, "Lu interstitial": {"r²SCAN": 6.43, "PBEsol": 5.84, "RPBE": 6.1}}, "Al": {"set mainly, in r²SCAN at 300 °C, by the": "Al vacancy", "activation energy, eV": {"r²SCAN": 2.55, "PBEsol": 2.31, "RPBE": 2.16, "spread": "0.39 eV, or 17% of their mean size"}, "r²SCAN prefactor, cm²/s": 0.09, "r²SCAN activation volume, in atoms' volumes": 0.75, "log10 of D, in cm²/s": {"100 °C": {"r²SCAN": -35.4, "PBEsol": -32.2, "RPBE": -30.2, "spread": 5.2}, "300 °C": {"r²SCAN": -23.4, "PBEsol": -21.3, "RPBE": -20.0, "spread": 3.4}, "400 °C": {"r²SCAN": -20.1, "PBEsol": -18.3, "RPBE": -17.2, "spread": 2.9}}}, "Lu": {"set mainly, in r²SCAN at 300 °C, by the": "Lu vacancy", "activation energy, eV": {"r²SCAN": 2.83, "PBEsol": 2.89, "RPBE": 2.49, "spread": "0.40 eV, or 15% of their mean size"}, "r²SCAN prefactor, cm²/s": 0.01, "r²SCAN activation volume, in atoms' volumes": 1.42, "log10 of D, in cm²/s": {"100 °C": {"r²SCAN": -40.2, "PBEsol": -41.0, "RPBE": -35.5, "spread": 5.5}, "300 °C": {"r²SCAN": -26.8, "PBEsol": -27.4, "RPBE": -23.8, "spread": 3.6}, "400 °C": {"r²SCAN": -23.1, "PBEsol": -23.6, "RPBE": -20.6, "spread": 3.0}}}, "whole formula units": {"set mainly, in r²SCAN at 300 °C, by the": "Lu vacancy", "activation energy, eV": {"r²SCAN": 2.83, "PBEsol": 2.89, "RPBE": 2.49, "spread": "0.41 eV, or 15% of their mean size"}, "r²SCAN prefactor, cm²/s": 0.04, "r²SCAN activation volume, in atoms' volumes": 1.42, "log10 of D, in cm²/s": {"100 °C": {"r²SCAN": -39.7, "PBEsol": -40.5, "RPBE": -35.1, "spread": 5.4}, "300 °C": {"r²SCAN": -26.3, "PBEsol": -26.9, "RPBE": -23.3, "spread": 3.6}, "400 °C": {"r²SCAN": -22.6, "PBEsol": -23.1, "RPBE": -20.1, "spread": 3.0}}}}}, "0.2 at.% more Al": {"in any direction": {"each carrier's activation energy at its limiting saddle, eV": {"Al vacancy": {"r²SCAN": 3.11, "PBEsol": 2.81, "RPBE": 2.64}, "Lu vacancy": {"r²SCAN": 1.69, "PBEsol": 1.9, "RPBE": 1.52}, "Al antisite with a vacancy": {"r²SCAN": 2.28, "PBEsol": 2.28, "RPBE": 2.0}, "Lu antisite with a vacancy": {"r²SCAN": 6.59, "PBEsol": 5.85, "RPBE": 5.6}, "divacancy": {"r²SCAN": 3.6, "PBEsol": 3.6, "RPBE": 3.16}, "Al interstitial": {"r²SCAN": 3.75, "PBEsol": 3.51, "RPBE": 3.39}, "Lu interstitial": {"r²SCAN": 7.57, "PBEsol": 6.84, "RPBE": 7.07}}, "Al": {"set mainly, in r²SCAN at 300 °C, by the": "Al antisite with a vacancy", "activation energy, eV": {"r²SCAN": 2.3, "PBEsol": 2.8, "RPBE": 2.5, "spread": "0.50 eV, or 20% of their mean size"}, "r²SCAN prefactor, cm²/s": 2e-06, "r²SCAN activation volume, in atoms' volumes": 1.15, "log10 of D, in cm²/s": {"100 °C": {"r²SCAN": -36.6, "PBEsol": -37.0, "RPBE": -32.9, "spread": 4.1}, "300 °C": {"r²SCAN": -25.9, "PBEsol": -24.4, "RPBE": -22.9, "spread": 3.0}, "400 °C": {"r²SCAN": -22.7, "PBEsol": -20.8, "RPBE": -19.5, "spread": 3.2}}}, "Lu": {"set mainly, in r²SCAN at 300 °C, by the": "Lu vacancy", "activation energy, eV": {"r²SCAN": 1.69, "PBEsol": 1.9, "RPBE": 1.52, "spread": "0.38 eV, or 22% of their mean size"}, "r²SCAN prefactor, cm²/s": 3e-05, "r²SCAN activation volume, in atoms' volumes": 1.21, "log10 of D, in cm²/s": {"100 °C": {"r²SCAN": -27.4, "PBEsol": -30.1, "RPBE": -25.0, "spread": 5.1}, "300 °C": {"r²SCAN": -19.4, "PBEsol": -21.2, "RPBE": -17.8, "spread": 3.4}, "400 °C": {"r²SCAN": -17.2, "PBEsol": -18.7, "RPBE": -15.9, "spread": 2.8}}}, "whole formula units": {"set mainly, in r²SCAN at 300 °C, by the": "Al antisite with a vacancy", "activation energy, eV": {"r²SCAN": 2.3, "PBEsol": 2.8, "RPBE": 2.5, "spread": "0.50 eV, or 20% of their mean size"}, "r²SCAN prefactor, cm²/s": 3e-06, "r²SCAN activation volume, in atoms' volumes": 1.15, "log10 of D, in cm²/s": {"100 °C": {"r²SCAN": -36.4, "PBEsol": -36.8, "RPBE": -32.7, "spread": 4.1}, "300 °C": {"r²SCAN": -25.7, "PBEsol": -24.2, "RPBE": -22.7, "spread": 3.0}, "400 °C": {"r²SCAN": -22.5, "PBEsol": -20.6, "RPBE": -19.3, "spread": 3.2}}}}}, "0.2 at.% more Lu": {"in any direction": {"each carrier's activation energy at its limiting saddle, eV": {"Al vacancy": {"r²SCAN": 1.98, "PBEsol": 1.81, "RPBE": 1.67}, "Lu vacancy": {"r²SCAN": 3.97, "PBEsol": 3.89, "RPBE": 3.46}, "Al antisite with a vacancy": {"r²SCAN": 7.98, "PBEsol": 7.26, "RPBE": 6.86}, "Lu antisite with a vacancy": {"r²SCAN": 2.03, "PBEsol": 1.86, "RPBE": 1.72}, "divacancy": {"r²SCAN": 4.74, "PBEsol": 4.6, "RPBE": 4.13}, "Al interstitial": {"r²SCAN": 4.89, "PBEsol": 4.5, "RPBE": 4.36}, "Lu interstitial": {"r²SCAN": 5.29, "PBEsol": 4.85, "RPBE": 5.13}}, "Al": {"set mainly, in r²SCAN at 300 °C, by the": "Al vacancy", "activation energy, eV": {"r²SCAN": 1.98, "PBEsol": 1.81, "RPBE": 1.67, "spread": "0.30 eV, or 17% of their mean size"}, "r²SCAN prefactor, cm²/s": 0.005, "r²SCAN activation volume, in atoms' volumes": 0.67, "log10 of D, in cm²/s": {"100 °C": {"r²SCAN": -29.0, "PBEsol": -26.7, "RPBE": -24.9, "spread": 4.1}, "300 °C": {"r²SCAN": -19.7, "PBEsol": -18.2, "RPBE": -17.0, "spread": 2.7}, "400 °C": {"r²SCAN": -17.1, "PBEsol": -15.8, "RPBE": -14.8, "spread": 2.3}}}, "Lu": {"set mainly, in r²SCAN at 300 °C, by the": "Lu antisite with a vacancy", "activation energy, eV": {"r²SCAN": 2.03, "PBEsol": 1.85, "RPBE": 1.71, "spread": "0.31 eV, or 17% of their mean size"}, "r²SCAN prefactor, cm²/s": 4e-05, "r²SCAN activation volume, in atoms' volumes": 0.67, "log10 of D, in cm²/s": {"100 °C": {"r²SCAN": -31.8, "PBEsol": -29.5, "RPBE": -27.6, "spread": 4.2}, "300 °C": {"r²SCAN": -22.2, "PBEsol": -20.7, "RPBE": -19.5, "spread": 2.7}, "400 °C": {"r²SCAN": -19.6, "PBEsol": -18.3, "RPBE": -17.3, "spread": 2.3}}}, "whole formula units": {"set mainly, in r²SCAN at 300 °C, by the": "Lu antisite with a vacancy", "activation energy, eV": {"r²SCAN": 2.02, "PBEsol": 1.85, "RPBE": 1.71, "spread": "0.31 eV, or 17% of their mean size"}, "r²SCAN prefactor, cm²/s": 0.0001, "r²SCAN activation volume, in atoms' volumes": 0.67, "log10 of D, in cm²/s": {"100 °C": {"r²SCAN": -31.3, "PBEsol": -29.0, "RPBE": -27.1, "spread": 4.2}, "300 °C": {"r²SCAN": -21.8, "PBEsol": -20.3, "RPBE": -19.0, "spread": 2.8}, "400 °C": {"r²SCAN": -19.1, "PBEsol": -17.8, "RPBE": -16.8, "spread": 2.3}}}}}}, "for reference, copper, calculated alike": {"set mainly, in r²SCAN at 300 °C, by the": "Cu vacancy", "activation energy, eV": {"r²SCAN": 1.96, "PBEsol": 2.07, "RPBE": 1.68, "spread": "0.39 eV, or 20% of their mean size"}, "r²SCAN prefactor, cm²/s": 0.05, "r²SCAN activation volume, in atoms' volumes": 0.83, "log10 of D, in cm²/s": {"100 °C": {"r²SCAN": -27.8, "PBEsol": -29.3, "RPBE": -24.1, "spread": 5.2}, "300 °C": {"r²SCAN": -18.6, "PBEsol": -19.5, "RPBE": -16.1, "spread": 3.4}, "400 °C": {"r²SCAN": -16.0, "PBEsol": -16.8, "RPBE": -13.9, "spread": 2.9}}}, "doubts": ["Some of these results are doubtful; see the notes after them."], "notes_on_the_results": {"doubts": ["For the Al interstitial: The potential's search left paths untried or unsettled that might be lower.", "For the Lu interstitial: The potential's search left paths untried or unsettled that might be lower."]}}